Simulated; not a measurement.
{"subject": "Segregation of Pt to the (10-12)[1-210] symmetric tilt boundary of Ru (hcp)", "series": ["Guests at the (10-12)[1-210] symmetric tilt boundary of Ru (hcp), in which the guest changes", "Pt at the grain boundaries of Ru (hcp), in which the boundary changes", "Pt at the (10-12)[1-210] symmetric tilt boundary of hcp metals, in which the host changes"], "method": "Plane-wave PAW r²SCAN, at a cutoff of 570 eV, with no spin–orbit coupling, zero-point energy or entropy. The periodic cell has 128 sites and one guest for every 0.69 nm² of the boundary, 8.3 Å from its images. Its size is fixed, and its second boundary, whose atoms are held, is 12.7 Å away. The learned potential PET-MAD proposed forms at the boundary from 21 starts. r²SCAN relaxed 6 of those forms, mostly the likeliest to be lowest. The perfect crystal, in a cell of 96 sites, was searched likewise. The starts had the guest both on sites and in holes, and an atom that it replaces goes to the perfect crystal. A guest beside a vacancy wasn't tried, and a large one may lie lower there. Relaxations ran to 0.015 eV/Å, looser than the program's default, on 6 k-points with a Gaussian smearing of 0.25 eV. Each energy is a single point on 36 k-points, at a smearing of 0.15 eV, with a search for lower electronic states, extrapolated to no smearing. In those the program solves a few k-points and interpolates to the rest, which isn't its default, and the search's trials take a coarser mesh. The other cells' meshes are about as dense. The other methods are such single points on r²SCAN's lowest structures, scaled to their own volume of Ru: PBEsol (360 eV, lengths × 0.9954) and RPBE (360 eV, lengths × 1.0116). Neighbours are an element's atoms up to 1.25 times as far as its nearest. A segregation energy is a form's energy less that of the guest's lowest form in the perfect crystal, so a negative one means that the boundary binds it. Whether the guest would dissolve or precipitate isn't tested.", "known_errors": "In our tests on 14 cases in metals, twice the area moved the lowest segregation energy by 0.04 eV on average (6% of the mean size, and at most 0.20 eV), and the change in the work of separation by 0.05 eV on average (5% of the mean size, and at most 0.39 eV). Harder searches on other potentials found a form over 0.05 eV lower, in the bulk or at the boundary, in none of 40 random cases, and on the faces in 1 of 40.", "lab_check": "This sort missed its lab check, of segregation energies in metals. Differences between guests' enthalpies in one metal were off by 0.43 eV, or 139% of their measured size. The median of three of our higher-energy boundaries stood for a polycrystal. Ours is the lowest site's energy at 0 K, while a measurement is made hot, and averages over many sites.", "clean_boundary": {"method": "r²SCAN", "crystal": "hcp", "disorientation_deg": 84.59, "energy_J_m2": 0.97, "excess_volume_A": 0.09, "work_of_separation_J_m2": 5.69, "roomiest_hole_radius_A": 1.89, "roomiest_hole_radius_in_the_bulk_A": 1.89, "repeat_in_coincidence_cells": 1, "found_by": "A search of 2,447 trials on interatomic potentials, ranked by the learned PET-MAD, varied the grains' slide, the boundary's number of atoms and its repeat, at the crystal's composition. r²SCAN relaxed the lowest candidates, and this is the lowest of those that ended soundly, or the simplest that ties with it."}, "in_the_perfect_crystal": [{"form": "in place of Ru", "r²SCAN": {"site_without_the_guest": {"neighbours": "12 Ru at a mean 2.67 Å", "Voronoi_volume_A3": 13.5}, "guest_to_neighbours_A": {"Ru": [2.67, 2.67, 2.67, 2.67, 2.67, 2.67, 2.72, 2.72, 2.72, 2.72, 2.72, 2.72]}, "guest_Voronoi_volume_A3": 13.9, "largest_move_of_the_host_A": 0.03, "guest_Bader_charge_e": -0.56}}], "at_the_boundary": [{"form": "in place of Ru, on the plane (the roomiest site)", "such_places_per_nm2": 5.84, "r²SCAN": {"site_without_the_guest": {"neighbours": "13 Ru at a mean 2.79 Å", "Voronoi_volume_A3": 14.8}, "guest_to_neighbours_A": {"Ru": [2.6, 2.72, 2.72, 2.73, 2.73, 2.73, 2.73, 2.92, 2.92, 2.92, 2.92, 2.96, 2.96]}, "guest_Voronoi_volume_A3": 15.2, "largest_move_of_the_host_A": 0.04, "guest_Bader_charge_e": -0.54, "segregation_energy_eV": -0.18}}, {"form": "in place of Ru, 1.3 Å from the plane", "such_places_per_nm2": 11.68, "r²SCAN": {"site_without_the_guest": {"neighbours": "12 Ru at a mean 2.68 Å", "Voronoi_volume_A3": 13.6}, "guest_to_neighbours_A": {"Ru": [2.66, 2.66, 2.66, 2.66, 2.68, 2.72, 2.72, 2.73, 2.73, 2.73, 2.73, 2.84]}, "guest_Voronoi_volume_A3": 14.1, "largest_move_of_the_host_A": 0.08, "guest_Bader_charge_e": -0.58, "segregation_energy_eV": -0.04}}, {"form": "in place of Ru, 3.4 Å from the plane", "such_places_per_nm2": 11.68, "r²SCAN": {"site_without_the_guest": {"neighbours": "12 Ru at a mean 2.68 Å", "Voronoi_volume_A3": 13.6}, "guest_to_neighbours_A": {"Ru": [2.66, 2.68, 2.68, 2.69, 2.7, 2.7, 2.72, 2.72, 2.73, 2.73, 2.74, 2.74]}, "guest_Voronoi_volume_A3": 14.0, "largest_move_of_the_host_A": 0.05, "guest_Bader_charge_e": -0.56, "segregation_energy_eV": -0.03}}, {"form": "in place of Ru, 2.9 Å from the plane", "such_places_per_nm2": 11.68, "r²SCAN": {"site_without_the_guest": {"neighbours": "12 Ru at a mean 2.68 Å", "Voronoi_volume_A3": 13.6}, "guest_to_neighbours_A": {"Ru": [2.62, 2.63, 2.67, 2.68, 2.68, 2.68, 2.68, 2.72, 2.72, 2.75, 2.75, 3.0]}, "guest_Voronoi_volume_A3": 14.0, "largest_move_of_the_host_A": 0.07, "guest_Bader_charge_e": -0.57, "segregation_energy_eV": 0.0}}, {"form": "in place of Ru, 1.9 Å from the plane", "such_places_per_nm2": 11.68, "r²SCAN": {"site_without_the_guest": {"neighbours": "12 Ru at a mean 2.69 Å", "Voronoi_volume_A3": 13.6}, "guest_to_neighbours_A": {"Ru": [2.57, 2.58, 2.63, 2.63, 2.63, 2.71, 2.71, 2.72, 2.72, 2.85, 2.94, 2.94]}, "guest_Voronoi_volume_A3": 14.1, "largest_move_of_the_host_A": 0.05, "guest_Bader_charge_e": -0.57, "segregation_energy_eV": 0.03}}, {"form": "in place of Ru, on the plane (the tightest site)", "such_places_per_nm2": 5.84, "r²SCAN": {"site_without_the_guest": {"neighbours": "11 Ru at a mean 2.61 Å", "Voronoi_volume_A3": 12.9}, "guest_to_neighbours_A": {"Ru": [2.57, 2.57, 2.57, 2.57, 2.64, 2.66, 2.66, 2.66, 2.66, 2.71, 2.71]}, "guest_Voronoi_volume_A3": 13.4, "largest_move_of_the_host_A": 0.04, "guest_Bader_charge_e": -0.58, "segregation_energy_eV": 0.1}}], "lowest_form": {"segregation_energy_eV": {"r²SCAN": -0.18, "PBEsol": -0.17, "RPBE": -0.17}, "agreement": "The methods agree on the sign. In r²SCAN, PBEsol and RPBE the boundary binds the guest. They span 0.01 eV, or 6% of the largest."}, "cohesion": {"method": "The cell is parted at the weakest cut that was found for the clean boundary (others may be as weak) by 13 Å of vacuum, with a dipole correction, and relaxed. The change in the work of separation is the guest's energy on the faces less that in its lowest form at the boundary (Rice and Wang's measure), so a positive one strengthens it and a negative one embrittles it. This is ideal brittle parting, with no plasticity, and it matters only as far as the guest gathers there. r²SCAN relaxed 4 of the potential's forms on the faces.", "lab_check": "This sort passed its lab check, of the sign of a guest's effect on cohesion in metals. Most of those measurements are loose, and the size of the change is unchecked.", "with_the_guest_in_its_lowest_form_on_or_just_under_either_face": {"form": "in place of Ru, in the outermost plane of a face", "r²SCAN": {"site_without_the_guest": {"neighbours": "7 Ru at a mean 2.60 Å"}, "guest_to_neighbours_A": {"Ru": [2.6, 2.68, 2.68, 2.68, 2.68, 2.71, 2.71]}, "largest_move_of_the_host_A": 0.06, "guest_Bader_charge_e": -0.56, "change_in_work_function_eV": 0.12, "segregation_energy_eV": -0.8}, "change_in_work_of_separation_eV_per_guest": {"r²SCAN": -0.62, "PBEsol": -0.62, "RPBE": -0.64}, "at_this_coverage": {"r²SCAN": {"J_m2": -0.15, "percent_of_the_clean_work": -2.5}}, "agreement": "The methods agree on the sign. In r²SCAN, PBEsol and RPBE it lowers the work of separation of the boundary. They span 0.02 eV, or 3% of the largest."}, "with_the_guest_left_where_that_cut_finds_it": {"form": "in place of Ru, 1.3 Å beneath the outermost plane of a face, though open to the vacuum", "r²SCAN": {"site_without_the_guest": {"neighbours": "10 Ru at a mean 2.66 Å", "Voronoi_volume_A3": 17.3}, "guest_to_neighbours_A": {"Ru": [2.64, 2.66, 2.66, 2.72, 2.72, 2.72, 2.72, 2.74, 2.74, 2.77]}, "largest_move_of_the_host_A": 0.06, "guest_Bader_charge_e": -0.56, "change_in_work_function_eV": 0.02, "segregation_energy_eV": -0.44}, "change_in_work_of_separation_eV_per_guest": {"r²SCAN": -0.25, "PBEsol": -0.26, "RPBE": -0.25}, "at_this_coverage": {"r²SCAN": {"J_m2": -0.06, "percent_of_the_clean_work": -1.0}}, "agreement": "The methods agree on the sign. In r²SCAN, PBEsol and RPBE it lowers the work of this parting, which isn't the easiest. They span 0.01 eV, or 4% of the largest."}}, "structure": {"about": "The lowest form at the boundary, relaxed in r²SCAN, in Å, from the guest outwards. The boundary is normal to z.", "cell": [[5.408, 6.333, 0.0], [-5.408, 6.333, 0.0], [0.0, 0.0, 25.388]], "atoms": "Pt 0.00 0.00 0.00; Ru 0.00 -2.60 0.00; Ru -2.72 0.03 0.00; Ru 2.72 0.03 0.00; Ru -1.36 1.96 -1.33; Ru 1.36 1.96 -1.33; Ru -1.36 1.95 1.33; Ru 1.36 1.95 1.33; Ru 1.35 -1.69 -1.96; Ru -1.35 -1.69 -1.96; Ru 1.35 -1.69 1.96; Ru -1.35 -1.69 1.96; Ru 0.00 0.32 -2.94; Ru 0.00 0.32 2.95; Ru -2.70 -2.55 0.00; Ru 2.70 -2.55 0.00; Ru 0.00 3.78 0.00; Ru 2.70 0.31 -2.92; Ru -2.70 0.31 -2.92; Ru 2.70 0.32 2.93; Ru -2.70 0.32 2.93; Ru 0.00 2.90 -3.45; Ru 0.00 2.90 3.45; Ru 1.36 -4.41 -1.31; Ru -1.36 -4.41 -1.31; Ru 1.36 -4.42 1.31; Ru -1.36 -4.42 1.31; Ru 0.00 -3.44 -3.45; Ru 0.00 -3.44 3.45; Ru -1.35 -1.44 -4.53; Ru 1.35 -1.44 -4.53; Ru 1.35 -1.44 4.54; Ru -1.35 -1.44 4.54; Ru 1.35 4.65 -1.95; Ru -1.36 4.65 -1.95; Ru 1.35 4.66 1.96; Ru -1.35 4.66 1.96; Ru 2.71 2.90 -3.44; Ru -2.71 2.90 -3.44; Ru 2.71 2.90 3.44; Ru -2.71 2.90 3.44; Ru 1.35 1.15 -5.03; Ru -1.35 1.15 -5.03; Ru 1.35 1.15 5.03; Ru -1.35 1.15 5.03; Ru -4.06 -1.44 -4.53; Ru 4.06 -1.44 -4.53; Ru 4.05 -1.44 4.54; Ru -4.06 -1.44 4.54; Ru 0.00 -6.30 0.00; Ru 4.05 1.15 -5.03; Ru -4.06 1.14 -5.03; Ru 4.05 1.15 5.03; Ru -4.06 1.15 5.03; Ru 0.00 -0.58 -6.62; Ru 0.00 -0.58 6.62; Ru 0.00 -6.02 -2.92; Ru 0.00 -6.02 2.92; Ru 0.00 3.16 -6.08; Ru 0.00 3.16 6.08; Ru 0.00 -3.18 -6.08; Ru 0.00 -3.18 6.08; Ru 2.70 -0.58 -6.62; Ru -2.71 -0.58 -6.62; Ru 2.70 -0.57 6.62; Ru -2.71 -0.57 6.62; Ru 2.70 3.16 -6.07; Ru -2.71 3.16 -6.07; Ru 2.70 3.16 6.08; Ru -2.70 3.16 6.08; Ru 1.35 1.44 -7.67; Ru -1.35 1.44 -7.67; Ru 1.35 1.44 7.67; Ru -1.35 1.44 7.67; Ru 1.35 -2.30 -8.16; Ru -1.35 -2.31 -8.16; Ru 1.35 -2.30 8.17; Ru -1.35 -2.30 8.17; Ru 0.00 5.76 -6.62; Ru 0.00 5.76 6.62; Ru 4.05 1.44 -7.67; Ru -4.06 1.44 -7.67; Ru 4.05 1.44 7.67; Ru -4.06 1.44 7.67; Ru 1.35 4.03 -8.16; Ru -1.35 4.03 -8.16; Ru -1.35 4.03 8.17; Ru 1.35 4.03 8.17; Ru 0.00 -0.31 -9.25; Ru 0.00 -0.31 9.25; Ru 2.70 -0.31 -9.25; Ru -2.71 -0.31 -9.25; Ru 2.70 -0.31 9.26; Ru -2.71 -0.31 9.25; Ru 0.00 2.27 -9.77; Ru 0.00 2.27 9.78; Ru 2.70 2.27 -9.77; Ru -2.71 2.27 -9.77; Ru 2.70 2.27 9.78; Ru -2.71 2.27 9.78; Ru 0.00 -4.07 -9.77; Ru 0.00 -4.07 9.77; Ru 1.35 -2.07 -10.74; Ru -1.35 -2.07 -10.74; Ru 1.35 -2.07 10.74; Ru -1.35 -2.07 10.74; Ru 0.00 6.02 -9.25; Ru 0.00 6.02 9.25; Ru 1.35 0.66 -11.38; Ru -1.35 0.66 -11.38; Ru 1.35 0.66 11.39; Ru -1.35 0.66 11.39; Ru 1.35 4.26 -10.74; Ru -1.35 4.26 -10.74; Ru 1.35 4.26 10.74; Ru -1.35 4.26 10.74; Ru 4.05 0.66 -11.38; Ru -4.06 0.66 -11.38; Ru 4.05 0.66 11.39; Ru -4.06 0.66 11.39; Ru 0.00 -1.19 -12.69; Ru 0.00 2.55 -12.69; Ru 2.70 -1.19 -12.69; Ru -2.71 -1.19 -12.69; Ru 2.70 2.55 -12.69; Ru -2.71 2.55 -12.69; Ru 0.00 -3.78 -12.69; Ru 0.00 5.14 -12.69"}, "run_times": ["relaxations with the learned potential PET-MAD, which propose the guest's sites, 3 runs (96 to 128 atoms): 91 to 183 s each on 16 vCPUs (AMD EPYC, Intel Xeon).", "r²SCAN relaxation, 4 runs (96 to 97 atoms): 98 to 695 s each on 8 vCPUs (AMD EPYC).", "r²SCAN single point, with a search for lower electronic states, in the DFT code, 3 runs (96 to 128 atoms): 32 to 71 s each on one H200.", "r²SCAN single point, with a search for lower electronic states, in the DFT code, 7 runs (96 to 128 atoms): 1,228 to 2,596 s each on 16 vCPUs (Intel Xeon).", "PBEsol stresses of the perfect crystal, for its lattice, in the DFT code (2 atoms): 13 s on 16 vCPUs (AMD EPYC).", "PBEsol single point, with a search for lower electronic states, in the DFT code, 2 runs (96 atoms): 268 to 283 s each on 8 vCPUs (AMD EPYC).", "RPBE stresses of the perfect crystal, for its lattice, in the DFT code (2 atoms): 13 s on 16 vCPUs (AMD EPYC).", "RPBE single point, with a search for lower electronic states, in the DFT code, 2 runs (96 atoms): 371 to 461 s each on 8 vCPUs (AMD EPYC).", "r²SCAN relaxation, 2 runs (128 atoms): 12 to 14 s each on one H200.", "r²SCAN relaxation, 7 runs (128 atoms): 182 to 642 s each on 16 vCPUs (AMD EPYC, Intel Xeon).", "PBEsol single point, with a search for lower electronic states, in the DFT code, 5 runs (128 atoms): 19 to 30 s each on one H100.", "RPBE single point, with a search for lower electronic states, in the DFT code, 5 runs (128 atoms): 23 to 37 s each on one H100.", "r²SCAN relaxation, 5 runs (128 to 129 atoms): 15 to 22 s each on one H100.", "r²SCAN single point, with a search for lower electronic states, in the DFT code, 2 runs (128 atoms): 88 to 137 s each on one H100."]}